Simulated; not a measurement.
{"formula": "BaCaZnSb2", "space_group": "Cmc2_1", "property": "infrared spectrum", "method": {"name": "r²SCAN+rVV10, from the harmonic vibrations at Γ and the Born charges, with the response to a field in r²SCAN", "program": "dft", "known_error": "In our tests of r²SCAN on 200 measured infrared and Raman lines of 41 crystals, half of the frequencies were within 1.6% and nine in ten within 7%, soft ones worst, but no intensity was compared with a measurement."}, "notes": ["By symmetry, the optical modes are 5A2, seen in Raman spectra alone; and 9A1 + 4B1 + 9B2, seen in both Raman and infrared spectra.", "Only a few kinds of bond are examined in naming a mode's motion, so it may also stretch others.", "The lines are at their harmonic, transverse frequencies. Stability away from Γ wasn't calculated. Intensities are areas, averaged over directions and for a mole of the formula as it's written. A relative one has the largest as 100, and is null where symmetry forbids the line. Brackets give the direction of the field that is absorbed. Only the main shares of the kinetic energy are given.", "The values leave out spin–orbit coupling.", "The remaining notes are on the crystal's structure and ground state.", "With spin–orbit coupling a gap in r²SCAN+rVV10 is usually too narrow, so it needn't be nearer the real one than the gap without."], "caution": "The crystal's structure or ground state is in some doubt; see the notes after the results.", "structure": {"cell": {"a": 4.639, "b": 18.239, "c": 7.35}, "sites": [["Ba", "4a", 0, 0.2018, 0], ["Ca", "4a", 0, 0.0165, 0.2797], ["Zn", "4a", 0, 0.4121, 0.1242], ["Sb", "4a", 0, 0.1572, 0.5261], ["Sb", "4a", 0, 0.4409, 0.5009]], "relaxed_in": "r²SCAN+rVV10", "starting_structure": "a guess, made by putting other elements into another crystal's structure, and relaxing or resizing it with learned potentials"}, "values": {"infrared_active_lines": 22, "strongest_line_cm-1": 156, "its_intensity_km_per_mol": 265, "total_intensity_km_per_mol": 1111, "highest_polar_longitudinal_frequency_cm-1": 233, "lines": [{"frequency_cm-1": 52, "symmetry": "A1 (∥ c)", "relative_intensity": 7, "raman_active": true, "kinetic_energy": "Ba 63%, Sb 17%, Zn 16%"}, {"frequency_cm-1": 56, "symmetry": "A2", "relative_intensity": null, "raman_active": true, "kinetic_energy": "Ba 49%, Sb 38%"}, {"frequency_cm-1": 59, "symmetry": "A1 (∥ c)", "relative_intensity": 1, "raman_active": true, "kinetic_energy": "Sb 46%, Ba 34%, Zn 19%"}, {"frequency_cm-1": 62, "symmetry": "B2 (∥ b)", "relative_intensity": 2, "raman_active": true, "kinetic_energy": "Sb 52%, Ba 38%"}, {"frequency_cm-1": 79, "symmetry": "B1 (∥ a)", "relative_intensity": 6, "raman_active": true, "kinetic_energy": "Ba 64%, Sb 20%"}, {"frequency_cm-1": 81, "symmetry": "A1 (∥ c)", "relative_intensity": 6, "raman_active": true, "kinetic_energy": "Sb 70%, Ca 16%"}, {"frequency_cm-1": 81, "symmetry": "B2 (∥ b)", "relative_intensity": 0, "raman_active": true, "kinetic_energy": "Ba 46%, Zn 33%, Sb 21%"}, {"frequency_cm-1": 81, "symmetry": "A2", "relative_intensity": null, "raman_active": true, "kinetic_energy": "Ba 40%, Sb 35%, Zn 24%"}, {"frequency_cm-1": 87, "symmetry": "B1 (∥ a)", "relative_intensity": 0, "raman_active": true, "kinetic_energy": "Sb 72%, Zn 18%"}, {"frequency_cm-1": 95, "symmetry": "A1 (∥ c)", "relative_intensity": 11, "raman_active": true, "kinetic_energy": "Zn 49%, Ba 23%, Sb 19%", "motion": "stretches Zn–Sb"}, {"frequency_cm-1": 97, "symmetry": "B2 (∥ b)", "relative_intensity": 8, "raman_active": true, "kinetic_energy": "Zn 38%, Sb 34%, Ba 24%"}, {"frequency_cm-1": 106, "symmetry": "A1 (∥ c)", "relative_intensity": 3, "raman_active": true, "kinetic_energy": "Sb 55%, Ba 32%"}, {"frequency_cm-1": 109, "symmetry": "B2 (∥ b)", "relative_intensity": 64, "raman_active": true, "kinetic_energy": "Ba 56%, Sb 37%"}, {"frequency_cm-1": 117, "symmetry": "A2", "relative_intensity": null, "raman_active": true, "kinetic_energy": "Sb 89%"}, {"frequency_cm-1": 121, "symmetry": "B2 (∥ b)", "relative_intensity": 1, "raman_active": true, "kinetic_energy": "Sb 86%"}, {"frequency_cm-1": 127, "symmetry": "A1 (∥ c)", "relative_intensity": 5, "raman_active": true, "kinetic_energy": "Sb 77%", "motion": "stretches Zn–Sb"}, {"frequency_cm-1": 129, "symmetry": "B2 (∥ b)", "relative_intensity": 2, "raman_active": true, "kinetic_energy": "Sb 82%, Zn 16%"}, {"frequency_cm-1": 134, "symmetry": "A1 (∥ c)", "relative_intensity": 39, "raman_active": true, "kinetic_energy": "Zn 45%, Ca 30%, Sb 23%", "motion": "stretches Zn–Sb"}, {"frequency_cm-1": 152, "symmetry": "A2", "relative_intensity": null, "raman_active": true, "kinetic_energy": "Zn 42%, Sb 31%, Ca 26%", "motion": "stretches Zn–Sb"}, {"frequency_cm-1": 152, "symmetry": "B2 (∥ b)", "relative_intensity": 26, "raman_active": true, "kinetic_energy": "Zn 74%, Sb 24%", "motion": "stretches Zn–Sb"}, {"frequency_cm-1": 156, "symmetry": "B1 (∥ a)", "relative_intensity": 100, "raman_active": true, "kinetic_energy": "Zn 57%, Sb 39%", "motion": "stretches Zn–Sb"}, {"frequency_cm-1": 172, "symmetry": "A1 (∥ c)", "relative_intensity": 24, "raman_active": true, "kinetic_energy": "Ca 51%, Zn 25%, Sb 23%"}, {"frequency_cm-1": 178, "symmetry": "A2", "relative_intensity": null, "raman_active": true, "kinetic_energy": "Ca 73%, Zn 21%"}, {"frequency_cm-1": 179, "symmetry": "B2 (∥ b)", "relative_intensity": 31, "raman_active": true, "kinetic_energy": "Ca 85%"}, {"frequency_cm-1": 182, "symmetry": "A1 (∥ c)", "relative_intensity": 30, "raman_active": true, "kinetic_energy": "Ca 73%, Sb 19%"}, {"frequency_cm-1": 197, "symmetry": "B1 (∥ a)", "relative_intensity": 51, "raman_active": true, "kinetic_energy": "Ca 74%, Sb 20%"}, {"frequency_cm-1": 232, "symmetry": "B2 (∥ b)", "relative_intensity": 0, "raman_active": true, "kinetic_energy": "Ca 95%"}]}, "ground_state": {"method": "r²SCAN+rVV10", "program": "dft", "energy_above_hull_meV_per_atom": 0, "magnetic_order": "none"}, "notes_on_the_results": {"notes": ["The Born charges, as means over directions and each element's atoms, are 2.78 for Ba, 2.01 for Ca, 1.65 for Zn and −3.21 for Sb. A line's dipole needn't follow from the mean Born charges, since their principal values run from 2.09 to 3.91 for Ba, from 1.42 to 2.39 for Ca and from 1.28 to 2.01 for Zn.", "The remaining notes are on the crystal's structure and ground state.", "In r²SCAN+rVV10, a gap as narrow as this crystal's is often half the real one, or less."]}, "run_times": {"this_property": ["r²SCAN+rVV10 finite-difference Γ-point phonons with their ground state (10 atoms, 120 k-points): 82 s on 16 vCPUs (AMD EPYC).", "r²SCAN DFPT permittivity and Born charges with their ground state (10 atoms, 120 k-points, further k-points of its own for the field's response): 79 s on 16 vCPUs (AMD EPYC).", "Together these used 43 vCPU-minutes."]}}